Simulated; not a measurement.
{"series": "Selective deposition: each precursor on a layer of BuPO₃H₂ [butylphosphonic acid] on bare cubic TaN(100), distorted", "what_changes": "the precursor", "about": "These values are gathered from the members' own records, and the series may have further members that aren't given here. A pair of members is compared in the methods that have both. The methods disagree on it if two put it in opposite orders, each by more than any stated margin, and it's otherwise too close to tell if one is within that margin. Signs are counted likewise. A percentage is null where the mean size is within the margin. Agreement between methods doesn't show that they're right.", "quantities": [{"quantity": "the whole precursor's adsorption energy on the full layer, in eV", "methods_and_checks": ["Plane-wave PAW DFT on slabs in the DFT code. Learned potentials proposed the structures, r²SCAN+rVV10 converged them, and any other method is a single point on those. Energies have no zero-point terms. Each member has the fastest of its searched reactions, by transition-state theory at 250 °C and 10 Pa, so the sort can change along the series. A product can fall back until its by-product leaves, or until a further step uses it up, which is assumed to take a second. An H atom that splits off an arriving molecule on a metal is assumed not to return. The layer is one packing in a small periodic cell, on an ideal slab, and a missing molecule repeats in every cell. A real layer has a range of gaps, and boundaries and dirt, and can spread aside to make room. A co-reactant can also change it, as by hydrolysing a silane's remaining ligands. So these numbers don't say whether a real film grows. No barrier in a layer has been checked against a measurement. Forty cases on layers were searched again, from another seed and with twice the effort. In r²SCAN+rVV10, 76 bound states moved by 0.06 eV on average (5% of the binding), and three were lower by 0.2 to 0.9 eV. 126 reactions' tops moved by 0.15 eV (13% of their mean distance from the gas's level): 12 were lower by 0.2 to 1.3 eV, and 14 higher by 0.2 to 1.0. So the fastest rate at 250 °C moved over a hundredfold on 17 of 75 faces. Both searches share their potentials and their rules for sites, and can miss the same path. These are calculated steps on ideal slabs, and no forecast of whether or where a film grows, even where the methods agree. A rule that we built on such steps called 22 of 50 published cases of selective deposition rightly (44%), where always saying “no selectivity” gets 25. Our TaN(100) has only three planes, which may be too few. "], "members": [{"member": "MoCl₅ [molybdenum pentachloride]", "note": "It's held by a transfer of charge, with no bond, and so this depends on its coverage.", "r²SCAN+rVV10": -2.2, "rev-vdW-DF2": -1.59, "optB88-vdW": -2.0}, {"member": "MoO₂Cl₂ [dichlorodioxomolybdenum]", "note": "It's held by a transfer of charge, with no bond, and so this depends on its coverage.", "rev-vdW-DF2": -0.65, "optB88-vdW": -0.92}]}, {"quantity": "the energy of the fastest reaction's top on the full layer, from the reactants, in eV", "methods_and_checks": ["Plane-wave PAW DFT on slabs in the DFT code. Learned potentials proposed the structures, r²SCAN+rVV10 converged them, and any other method is a single point on those. Energies have no zero-point terms. Each member has the fastest of its searched reactions, by transition-state theory at 250 °C and 10 Pa, so the sort can change along the series. A product can fall back until its by-product leaves, or until a further step uses it up, which is assumed to take a second. An H atom that splits off an arriving molecule on a metal is assumed not to return. The layer is one packing in a small periodic cell, on an ideal slab, and a missing molecule repeats in every cell. A real layer has a range of gaps, and boundaries and dirt, and can spread aside to make room. A co-reactant can also change it, as by hydrolysing a silane's remaining ligands. So these numbers don't say whether a real film grows. No barrier in a layer has been checked against a measurement. Forty cases on layers were searched again, from another seed and with twice the effort. In r²SCAN+rVV10, 76 bound states moved by 0.06 eV on average (5% of the binding), and three were lower by 0.2 to 0.9 eV. 126 reactions' tops moved by 0.15 eV (13% of their mean distance from the gas's level): 12 were lower by 0.2 to 1.3 eV, and 14 higher by 0.2 to 1.0. So the fastest rate at 250 °C moved over a hundredfold on 17 of 75 faces. Both searches share their potentials and their rules for sites, and can miss the same path. These are calculated steps on ideal slabs, and no forecast of whether or where a film grows, even where the methods agree. A rule that we built on such steps called 22 of 50 published cases of selective deposition rightly (44%), where always saying “no selectivity” gets 25. Our TaN(100) has only three planes, which may be too few. "], "members": [{"member": "MoCl₅ [molybdenum pentachloride]", "note": "[C₄H₉O₃P]H* + MoCl₅ → [C₄H₉O₃P]MoCl₄* + HCl, where the inhibitor's group is in square brackets.", "r²SCAN+rVV10": 0.46, "rev-vdW-DF2": 1.39, "optB88-vdW": 0.93}, {"member": "MoO₂Cl₂ [dichlorodioxomolybdenum]", "note": "[C₄H₉O₃P]H* + MoO₂Cl₂ → [C₄H₉O₃P]MoOCl₂(OH)*, where the inhibitor's group is in square brackets. Its top is a constrained structure, and no saddle.", "r²SCAN+rVV10": -0.35, "rev-vdW-DF2": 0.3, "optB88-vdW": -0.1}]}, {"quantity": "the whole precursor's adsorption energy on the layer with one molecule missing, in eV", "methods_and_checks": ["Plane-wave PAW DFT on slabs in the DFT code. Learned potentials proposed the structures, r²SCAN+rVV10 converged them, and any other method is a single point on those. Energies have no zero-point terms. Each member has the fastest of its searched reactions, by transition-state theory at 250 °C and 10 Pa, so the sort can change along the series. A product can fall back until its by-product leaves, or until a further step uses it up, which is assumed to take a second. An H atom that splits off an arriving molecule on a metal is assumed not to return. The layer is one packing in a small periodic cell, on an ideal slab, and a missing molecule repeats in every cell. A real layer has a range of gaps, and boundaries and dirt, and can spread aside to make room. A co-reactant can also change it, as by hydrolysing a silane's remaining ligands. So these numbers don't say whether a real film grows. No barrier in a layer has been checked against a measurement. Forty cases on layers were searched again, from another seed and with twice the effort. In r²SCAN+rVV10, 76 bound states moved by 0.06 eV on average (5% of the binding), and three were lower by 0.2 to 0.9 eV. 126 reactions' tops moved by 0.15 eV (13% of their mean distance from the gas's level): 12 were lower by 0.2 to 1.3 eV, and 14 higher by 0.2 to 1.0. So the fastest rate at 250 °C moved over a hundredfold on 17 of 75 faces. Both searches share their potentials and their rules for sites, and can miss the same path. These are calculated steps on ideal slabs, and no forecast of whether or where a film grows, even where the methods agree. A rule that we built on such steps called 22 of 50 published cases of selective deposition rightly (44%), where always saying “no selectivity” gets 25. Our TaN(100) has only three planes, which may be too few. "], "members": [{"member": "MoCl₅ [molybdenum pentachloride]", "note": "It's held by a transfer of charge, with no bond, and so this depends on its coverage.", "r²SCAN+rVV10": -2.45, "rev-vdW-DF2": -1.92, "optB88-vdW": -2.28}, {"member": "MoO₂Cl₂ [dichlorodioxomolybdenum]", "note": "It binds more strongly beyond a barrier to its entry. It's held by a transfer of charge, with no bond, and so this depends on its coverage.", "r²SCAN+rVV10": -1.24, "rev-vdW-DF2": -1.06, "optB88-vdW": -1.35}]}, {"quantity": "the energy of the fastest reaction's top on the layer with one molecule missing, from the reactants, in eV", "methods_and_checks": ["Plane-wave PAW DFT on slabs in the DFT code. Learned potentials proposed the structures, r²SCAN+rVV10 converged them, and any other method is a single point on those. Energies have no zero-point terms. Each member has the fastest of its searched reactions, by transition-state theory at 250 °C and 10 Pa, so the sort can change along the series. A product can fall back until its by-product leaves, or until a further step uses it up, which is assumed to take a second. An H atom that splits off an arriving molecule on a metal is assumed not to return. The layer is one packing in a small periodic cell, on an ideal slab, and a missing molecule repeats in every cell. A real layer has a range of gaps, and boundaries and dirt, and can spread aside to make room. A co-reactant can also change it, as by hydrolysing a silane's remaining ligands. So these numbers don't say whether a real film grows. No barrier in a layer has been checked against a measurement. Forty cases on layers were searched again, from another seed and with twice the effort. In r²SCAN+rVV10, 76 bound states moved by 0.06 eV on average (5% of the binding), and three were lower by 0.2 to 0.9 eV. 126 reactions' tops moved by 0.15 eV (13% of their mean distance from the gas's level): 12 were lower by 0.2 to 1.3 eV, and 14 higher by 0.2 to 1.0. So the fastest rate at 250 °C moved over a hundredfold on 17 of 75 faces. Both searches share their potentials and their rules for sites, and can miss the same path. These are calculated steps on ideal slabs, and no forecast of whether or where a film grows, even where the methods agree. A rule that we built on such steps called 22 of 50 published cases of selective deposition rightly (44%), where always saying “no selectivity” gets 25. Our TaN(100) has only three planes, which may be too few. "], "members": [{"member": "MoCl₅ [molybdenum pentachloride]", "note": "MoCl₅ → MoCl₄* + Cl*. Its top is a constrained structure, and no saddle.", "r²SCAN+rVV10": -1.83, "rev-vdW-DF2": -0.6, "optB88-vdW": -1.06}, {"member": "MoO₂Cl₂ [dichlorodioxomolybdenum]", "note": "MoO₂Cl₂ → MoO₂Cl₂*, between the inhibitors. Its top is a constrained structure, and no saddle.", "r²SCAN+rVV10": -1.05, "rev-vdW-DF2": -0.63, "optB88-vdW": -1.0}]}]}